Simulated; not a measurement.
{"formula": "Ac3UO6Cl3", "space_group": "P6_3/m", "property": "orbital make-up of the electronic states", "method": {"name": "r²SCAN, with Löwdin's projections of the states", "program": "our DFT code", "known_error": "In our tests on 61 crystals, our DFT code and VASP agreed within 0.05 eV on a centre and 1 point on a share nine times in ten, but another choice of orbitals often changes a share by 10 to 60% of itself, and typically moves a centre by 0.1 eV, or by 0.3 for an early metal's d and 0.7 for a metal's p."}, "notes": ["Our DFT code projects the states on free atoms' orbitals, made orthogonal by Löwdin's method, and our own script averages over energy, so counts and shares are approximate.", "A shell's centre is the mean energy of the middle 80% of its filled states, over all its element's atoms, and its marks are the means around their 10% and 90% points. Its count includes its share of the bonds, so a formally empty shell has one too.", "What a shell has below the lowest energy that is counted, as in the 2s bands of N, O and F, is left out, so its count can be short.", "Energies are from the valence-band top, and states are counted down to −12 eV. A shell may have gaps between its marks, so its centre is a mean and needn't be a level. Weight in a distant band can pull a mark far out, and the centre too.", "In reality the 5f states of U are much changed by spin–orbit coupling and by correlation, which are left out, so their figures are only a rough guide.", "The shares of the highest filled and the lowest empty state are means over any states that are degenerate with them. Those within 0.3 eV can differ, since a flatter band nearby can outweigh that state.", "The rest of the states lies in shells that aren't named, such as most elements' outer s, or in no orbital, as between the atoms. Most metals' empty p shells aren't projected on, so their neighbours' counts and shares take in part of that weight.", "The d shells of Ac and U are wide enough to take in part of the neighbours' states, so their weight in the filled states can be too high.", "The f shell of Ac is empty in the free atom, so its count is mixed in from other states, and its weight in the filled states depends much on the projection.", "The remaining notes are on the crystal's structure and ground state.", "Where empty 5f levels set the gap, that in r²SCAN can be far narrower than a hybrid functional's, and we haven't tested it against measurement.", "With spin–orbit coupling a gap in r²SCAN is usually too narrow, so it needn't be nearer the real one than the gap without."], "caution": "The crystal's structure or ground state is in some doubt; see the notes after the results.", "structure": {"cell": {"a": 9.806, "c": 5.765}, "sites": [["Ac", "6h", 0.4038, 0.09, 0.25], ["U", "2c", "1/3", "2/3", 0.25], ["O", "12i", 0.1567, 0.5215, 0.0147], ["Cl", "6h", 0.0559, 0.8058, 0.25]], "relaxed_in": "r²SCAN", "starting_structure": "a guess, made by putting other elements into another crystal's structure, and relaxing or resizing it with learned potentials"}, "values": {"filled_shells": {"Ac 6d": {"electrons_per_atom": 1.0, "centre_eV": -2.83, "lower_mark_eV": -3.8, "upper_mark_eV": -1.4}, "Ac 5f": {"electrons_per_atom": 0.4, "centre_eV": -2.17, "lower_mark_eV": -3.6, "upper_mark_eV": -1.0}, "U 6d": {"electrons_per_atom": 1.6, "centre_eV": -3.41, "lower_mark_eV": -4.1, "upper_mark_eV": -2.0}, "U 5f": {"electrons_per_atom": 2.4, "centre_eV": -2.06, "lower_mark_eV": -3.2, "upper_mark_eV": -0.8}, "O 2p": {"electrons_per_atom": 4.6, "centre_eV": -2.22, "lower_mark_eV": -3.7, "upper_mark_eV": -0.9}, "Cl 3p": {"electrons_per_atom": 5.3, "centre_eV": -2.25, "lower_mark_eV": -3.5, "upper_mark_eV": -1.3}}, "shares_within_0.3_eV_of_the_valence_band_top_percent": {"O 2p": 72, "U 5f": 11, "Cl 3p": 3, "Ac 6d": 3, "Ac 5f": 2, "the rest": 9}, "shares_within_0.3_eV_of_the_conduction_band_bottom_percent": {"U 5f": 86, "O 2p": 5, "Cl 3p": 3, "Ac 6d": 2, "Ac 5f": 1, "U 6d": 1, "the rest": 3}, "shares_of_the_highest_filled_state_percent": {"O 2p": 76, "U 5f": 9, "Ac 5f": 3, "Cl 3p": 2, "Ac 6d": 1, "the rest": 9}, "shares_of_the_lowest_empty_state_percent": {"U 5f": 86, "Ac 6d": 4, "Cl 3p": 3, "O 2p": 2, "U 6d": 1, "Ac 5f": 1, "the rest": 4}}, "ground_state": {"method": "r²SCAN", "program": "our DFT code", "energy_above_hull_meV_per_atom": 0, "magnetic_order": "none"}, "notes_on_the_results": {"notes": ["The remaining notes are on the crystal's structure and ground state.", "The ground state's band edges weren't searched for again with spin–orbit coupling, so its gap with that may be too wide."]}, "run_times": {"this_property": ["Our DFT code, r²SCAN single point with density of states (26 atoms, 45 k-points, 490-point k-mesh for the density of states): 1.7 min on 16 vCPUs (Intel Xeon)."]}}